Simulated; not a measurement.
{"formula": "Gd2Ti4O11", "space_group": "C2/c", "property": "phonon spectrum", "method": {"name": "harmonic phonons by finite displacements in r²SCAN", "program": "The DFT code for the forces and phonopy 4.13 for the interpolation, with our own scripts for the force constants and sums", "known_error": "In our tests of r²SCAN on magnetic insulators, mostly with a U, the highest optical frequency at Γ, without any longitudinal shift, was typically 1% from the measured one and at worst 35% (17 crystals), and the entropy, which lacks the spins' part, up to 22% too low (4)."}, "notes": ["The force constants are from frozen waves at 6 distinct wavevectors, on a superlattice that is at least 10 Å across. One 10.5 Å across wasn't run, since it might have passed our limits on one calculation's memory, time or number of runs.", "The LO–TO splitting is from Born charges and ε∞ found by perturbation theory with PBEsol, on the crystal as relaxed in PBEsol, so the longitudinal modes and the highest frequency are less sure than the rest.", "The optical frequencies at Γ are without the shift of the longitudinal modes.", "The sums over the modes are given whether or not the crystal survives to each temperature, and leave out anharmonicity, thermal expansion and the spins' part.", "An instability between the calculated wavevectors could be missed, as could a weak one to a uniform strain.", "The Debye temperature is that of a Debye spectrum with the same mean frequency, and can lie far from the usual one, which rests on the sound waves.", "The dispersion's lines are in the reciprocal axes of the conventional cell, and run from Γ up to the wave that doubles the primitive cell. A point with * is interpolated, which is least sure for the lowest branches, and can make a real mode imaginary. At ζ = 0 the longitudinal modes have their shift for that direction. Only the lowest and the highest modes are listed, and … stands for the rest.", "Wavevectors q are in the reciprocal axes of the conventional cell.", "The remaining notes are on the crystal's structure and ground state.", "In a wide-gap oxide of Ti, V, Nb, Ta, Mo or W, the gap in r²SCAN is typically 0 to 15% below the measured edge of absorption, by our tests.", "r²SCAN can choose the wrong magnetic order, or give one to a crystal that really has none."], "caution": "The crystal's structure or ground state is in some doubt; see the notes after the results.", "values": {"has_imaginary_modes": false, "highest_frequency_cm-1": 839, "optical_frequencies_at_gamma_cm-1": [76, 80, 85, 87, 99, 100, 115, 125, 127, 129, 130, 133, 143, 145, 151, 163, 165, 174, 180, 184, 186, 187, 188, 199, 202, 214, 214, 219, 224, 236, 238, 242, 247, 250, 259, 278, 281, 294, 302, 303, 308, 311, 318, 328, 332, 335, 336, 342, 345, 352, 362, 369, 370, 380, 382, 385, 392, 408, 411, 422, 427, 446, 447, 450, 450, 452, 466, 466, 468, 472, 484, 485, 504, 505, 507, 512, 522, 524, 568, 579, 581, 581, 600, 615, 617, 622, 643, 666, 684, 701, 714, 730, 735, 740, 751, 780, 785, 821, 826], "highest_longitudinal_frequency_at_gamma_cm-1": 831, "frequencies_at_zone_boundary_cm-1": {"q = (0, 0, 1/2)": [49, 49, 51, 51, 85, 85, 91, 91, 109, 109, 114, 114, 125, 125, 144, 144, 150, 150, 161, 161, 171, 171, 188, 188, 190, 190, 203, 203, 217, 217, 222, 222, 242, 242, 247, 247, 254, 254, 289, 289, 293, 293, 314, 314, 319, 319, 324, 324, 335, 335, 347, 347, 365, 365, 369, 369, 385, 385, 399, 399, 416, 416, 435, 435, 445, 445, 451, 451, 462, 462, 469, 469, 481, 481, 505, 505, 509, 509, 517, 517, 568, 568, 589, 589, 600, 600, 622, 622, 647, 647, 695, 695, 712, 712, 737, 737, 753, 753, 788, 788, 824, 824], "q = (1, 0, 0)": [62, 68, 70, 76, 83, 83, 87, 91, 97, 108, 112, 131, 136, 139, 141, 142, 147, 152, 154, 162, 164, 171, 181, 183, 196, 196, 204, 206, 209, 216, 220, 226, 228, 240, 246, 259, 260, 262, 262, 272, 291, 296, 297, 301, 305, 309, 322, 337, 337, 347, 356, 360, 368, 374, 376, 377, 384, 389, 394, 398, 404, 411, 415, 422, 434, 439, 446, 451, 452, 455, 480, 482, 487, 487, 494, 499, 502, 516, 519, 534, 537, 546, 547, 579, 583, 595, 622, 634, 635, 650, 672, 687, 717, 718, 726, 735, 753, 755, 819, 822, 832, 837], "q = (1, 0, 1/2)": [68, 68, 78, 78, 82, 82, 92, 92, 104, 104, 112, 112, 130, 130, 147, 147, 152, 152, 156, 156, 166, 166, 179, 179, 196, 196, 206, 206, 210, 210, 220, 220, 245, 245, 250, 250, 259, 259, 276, 276, 289, 289, 302, 302, 304, 304, 337, 337, 340, 340, 365, 365, 372, 372, 372, 372, 385, 385, 396, 396, 413, 413, 429, 429, 432, 432, 453, 453, 454, 454, 470, 470, 480, 480, 501, 501, 510, 510, 529, 529, 539, 539, 559, 559, 592, 592, 617, 617, 658, 658, 674, 674, 718, 718, 731, 731, 754, 754, 815, 815, 839, 839], "q = (1/2, 1/2, 1/2)": [77, 82, 85, 89, 93, 98, 100, 102, 104, 108, 111, 113, 132, 137, 151, 154, 164, 166, 174, 177, 182, 186, 204, 207, 210, 211, 219, 220, 226, 227, 234, 238, 248, 253, 259, 261, 265, 272, 283, 290, 292, 297, 299, 301, 307, 310, 316, 330, 333, 334, 335, 339, 352, 354, 361, 368, 369, 378, 398, 404, 411, 412, 423, 423, 436, 437, 446, 448, 457, 459, 470, 476, 480, 482, 493, 499, 504, 518, 518, 526, 528, 555, 578, 585, 600, 602, 618, 626, 635, 646, 689, 695, 705, 707, 719, 732, 754, 763, 787, 797, 818, 825], "q = (1/2, 1/2, 0)": [78, 84, 84, 88, 91, 93, 96, 99, 106, 106, 112, 123, 127, 142, 147, 151, 162, 170, 174, 177, 180, 189, 198, 213, 214, 217, 218, 222, 225, 227, 237, 238, 238, 250, 255, 263, 269, 273, 280, 283, 292, 296, 298, 304, 312, 316, 323, 325, 326, 337, 337, 344, 348, 353, 357, 366, 378, 382, 384, 406, 411, 412, 420, 433, 433, 436, 444, 452, 453, 457, 470, 479, 481, 485, 489, 499, 506, 513, 516, 523, 540, 545, 575, 597, 600, 604, 608, 626, 630, 658, 690, 692, 704, 710, 717, 730, 758, 761, 787, 797, 820, 823]}, "dispersion_cm-1": {"(ζ, 0, 0)": {"ζ = 0": [0, 0, 0, 76, 80, 85, 87, 99, 100, 115, 125, 127, 129, 133, 143, 145, 151, "…", 751, 785, 821, 822, 826], "ζ = 1/2*": [37, 42, 71, 71, 78, 85, 92, 96, 96, 104, 116, 123, 131, 135, 142, "…", 751, 751, 806, 819, 831, 831], "ζ = 1": [62, 68, 70, 76, 83, 83, 87, 91, 97, 108, 112, 131, 136, 139, 141, "…", 755, 819, 822, 832, 837]}, "(0, ζ, 0)": {"ζ = 0": [0, 0, 0, 76, 80, 85, 87, 99, 100, 115, 125, 127, 129, 130, 133, 143, 145, "…", 780, 781, 785, 821, 830], "ζ = 1/2*": [78, 82, 84, 88, 89, 93, 98, 101, 103, 107, 114, 124, 125, 141, 149, "…", 769, 785, 795, 818, 824], "ζ = 1": [62, 68, 70, 76, 83, 83, 87, 91, 97, 108, 112, 131, 136, 139, 141, "…", 755, 819, 822, 832, 837]}, "(0, 0, ζ)": {"ζ = 0": [0, 0, 0, 76, 80, 85, 87, 99, 100, 115, 125, 127, 129, 133, 135, 143, 145, "…", 751, 785, 788, 821, 826], "ζ = 1/4*": [26, 26, 46, 69, 70, 88, 91, 99, 102, 114, 116, 125, 126, 134, 136, "…", 753, 787, 788, 822, 826], "ζ = 1/2": [49, 49, 51, 51, 85, 85, 91, 91, 109, 109, 114, 114, 125, 125, 144, 144, 150, 150, 161, 161, 171, 171, 188, 188, 190, 190, 203, 203, 217, 217, "…", 712, 712, 737, 737, 753, 753, 788, 788, 824, 824]}}, "density_of_states": {"bin_width_cm-1": 50, "percent_of_modes": [0, 7, 8, 9, 9, 8, 9, 8, 8, 8, 5, 4, 4, 3, 4, 3, 3]}, "mean_frequency_cm-1": 373, "mean_frequency_by_element_cm-1": {"Gd": 123, "Ti": 325, "O": 436}, "debye_temperature_of_the_mean_frequency_K": 716, "widest_gap_cm-1": 0, "zero_point_energy_meV_per_atom": 69.4, "vibrational_free_energy_meV_per_atom": {"50 K": 69, "100 K": 68, "200 K": 59, "298 K": 44, "600 K": -39, "1000 K": -204}, "vibrational_entropy_J_per_K_mol_atoms": {"50 K": 1.1, "100 K": 4.3, "200 K": 11.8, "298 K": 18.5, "600 K": 33.3, "1000 K": 45.4}, "isochoric_heat_capacity_J_per_K_mol_atoms": {"50 K": 2.6, "100 K": 7.3, "200 K": 14.6, "298 K": 18.7, "600 K": 23.0, "1000 K": 24.2}, "isochoric_specific_heat_at_298_K_J_per_g_K": 0.466, "mean_on_site_force_constant_N_per_m": {"Gd": 188, "Ti": 394, "O": 213}, "rms_displacement_along_one_axis_at_298_K_Å": {"Gd": 0.071, "Ti": 0.067, "O": 0.08}, "rms_displacement_along_one_axis_at_0_K_Å": {"Gd": 0.032, "Ti": 0.039, "O": 0.056}, "rms_displacement_by_axis_at_298_K_Å": {"Gd": {"a": 0.076, "b": 0.071, "c": 0.068}, "Ti": {"a": 0.07, "b": 0.064, "c": 0.069}, "O": {"a": 0.085, "b": 0.079, "c": 0.077}}}, "structure": {"cell": {"a": 13.386, "b": 5.061, "c": 12.589, "beta": 108.85}, "sites": [["Gd", "8f", 0.1976, 0.0071, 0.0939], ["Ti", "8f", 0.0306, 0.4474, 0.9027], ["Ti", "8f", 0.1123, 0.0592, 0.3096], ["O", "4e", 0, 0.3472, 0.25], ["O", "8f", 0.0462, 0.1395, 0.6671], ["O", "8f", 0.0688, 0.347, 0.0564], ["O", "8f", 0.1401, 0.2748, 0.4416], ["O", "8f", 0.1607, 0.2325, 0.9025], ["O", "8f", 0.2212, 0.1764, 0.2757]], "relaxed_in": "r²SCAN", "starting_structure": "a guess, made by putting other elements into another crystal's structure, and relaxing or resizing it with learned potentials"}, "ground_state": {"method": "r²SCAN", "program": "dft", "energy_above_hull_meV_per_atom": 0, "magnetic_order": "antiferromagnetic", "kind_of_order_is_decided_in_this_method": false}, "notes_on_the_results": {"notes": ["The zone's boundary is listed only where a wave doubles the cell. The softest mode there has 51% of its kinetic energy on Gd, 27% on Ti and 22% on O, and moves the atoms mostly along b.", "The spectrum has no gap wider than 6 cm⁻¹.", "The forces are those of its calculated antiferromagnetic order at 0 K.", "The remaining notes are on the crystal's structure and ground state.", "The magnetic order is undecided, since the lowest states are too close to rank with confidence."]}, "run_times": {"this_property": ["r²SCAN single point, 233 runs (spin-polarised): from 42 s (34 atoms, 40 k-points) to 2.9 min (68 atoms, 20 k-points) on 16 vCPUs (AMD EPYC), summing to 6.9 h.", "PBEsol single point (34 atoms, 30 k-points, spin-polarised): 83 s on 4 vCPUs (AMD EPYC).", "PBEsol single point (34 atoms, 120 k-points, spin-polarised): 63 s on 16 vCPUs (AMD EPYC).", "PBEsol relaxation (34 atoms, 30 k-points, spin-polarised, 7 steps): 42 s on 16 vCPUs (AMD EPYC).", "PBEsol single point with band energies, 3 runs (34 atoms, 120 k-points, spin-polarised): from 80 s (bands at 15 k-points) to 1.9 min (bands at 62 k-points) on 16 vCPUs (AMD EPYC), summing to 4.7 min.", "PBEsol DFPT permittivity and Born charges with their ground state (34 atoms, 30 k-points, 48-point k-mesh for the field's response in a reduced basis, spin-polarised): 9.4 min on 16 vCPUs (AMD EPYC).", "phonopy, phonon spectrum and thermal properties from given force constants (34 atoms): 17 s on 4 vCPUs (AMD EPYC).", "phonopy, phonon density of states from given force constants (34 atoms): 7 s on 4 vCPUs (AMD EPYC).", "phonopy, phonon dispersion from given force constants (34 atoms): 2 s on 4 vCPUs (AMD EPYC).", "Together these used 115 vCPU-hours."]}}